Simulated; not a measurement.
{"formula": "Gd3IO8", "space_group": "Cmcm", "property": "effective masses", "method": {"name": "r²SCAN without spin–orbit coupling or phonons, as the bare bands' conductivity masses, averaged over each edge's carriers at 300 K", "program": "The DFT code and BoltzTraP2 26.3.1", "known_error": "We have no test on magnets, whose masses depend strongly on the functional."}, "notes": ["A carrier's mass is the harmonic mean over directions.", "The distance to the next band is the least at one k-point, among the states within 0.1 eV of the edge.", "The moments are held in their order, which a real crystal may have lost at 300 K. Another order, even of nearly the same energy, can halve or double a heavy mass.", "The remaining notes are on the crystal's structure and ground state.", "The gap in r²SCAN is typically 20 to 30% too narrow, by our tests.", "r²SCAN can choose the wrong magnetic order, or give one to a crystal that really has none."], "caution": "The crystal's structure or ground state is in some doubt; see the notes after the results.", "structure": {"cell": {"a": 8.324, "b": 12.043, "c": 6.146}, "sites": [["Gd", "4c", 0, 0.1014, 0.25], ["Gd", "8g", 0.2208, 0.3917, 0.25], ["I", "4c", 0, 0.6829, 0.25], ["O", "4c", 0, 0.5291, 0.25], ["O", "4c", 0, 0.8391, 0.25], ["O", "8e", 0.1629, 0, 0], ["O", "8f", 0, 0.3103, 0.0536], ["O", "8g", 0.2268, 0.694, 0.25]], "relaxed_in": "r²SCAN", "starting_structure": "a guess, made by putting other elements into another crystal's structure, and relaxing or resizing it with learned potentials"}, "values": {"electron_mass_mₑ": 0.87, "electron_masses_by_direction_mₑ": {"along c": 0.56, "along b": 1.1, "along a": 1.4}, "electron_density_of_states_mass_mₑ": 0.89, "effective_density_of_conduction_states_at_300_K_per_cm3": 2.1e+19, "conduction_bottom_at": "Γ", "distance_to_the_next_conduction_band_of_its_spin_eV": 0.62, "hole_mass_mₑ": 3.0, "hole_masses_by_direction_mₑ": {"along a": 2.4, "along c": 3.3, "along b": 3.6}, "hole_density_of_states_mass_mₑ": 4.2, "effective_density_of_valence_states_at_300_K_per_cm3": 2.2e+20, "valence_top_at": "Γ", "distance_to_the_next_valence_band_of_its_spin_eV": 0.0}, "ground_state": {"method": "r²SCAN", "program": "dft", "energy_above_hull_meV_per_atom": 0, "magnetic_order": "antiferromagnetic", "kind_of_order_is_decided_in_this_method": false}, "notes_on_the_results": {"notes": ["The remaining notes are on the crystal's structure and ground state.", "The magnetic order is undecided, since the lowest states are too close to rank with confidence.", "The gap depends on the order: in r²SCAN and on the same k-points, another state, with a net moment of 7.0 μB per formula unit, has a gap that is 0.08 eV narrower."]}, "run_times": {"this_property": ["r²SCAN single point with band energies, 6 runs (24 atoms, 120 k-points, spin-polarised): from 28 s (bands at 9 k-points) to 4.3 min (bands at 320 k-points) on 16 vCPUs, summing to 15 min.", "BoltzTraP2, band interpolation and Boltzmann transport (24 atoms, 16 bands, 420 irreducible k-points): 22 s on 4 vCPUs (AMD EPYC).", "Together these used 3.9 vCPU-hours."]}}